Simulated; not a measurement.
{"reaction": "Ru(PhEt)(chd) + F → Ru(cyclo[CH2CHCHCHCHCH])(PhEt) + HF", "what": "Abstraction in the gas: F takes H from C.", "abbreviations": {"PhEt": "ethylbenzene, C8H10", "chd": "1,3-cyclohexadiene, C6H8"}, "about": "One reaction of two uncharged molecules in the gas. The first is a precursor for atomic layer or chemical vapour deposition, a fragment of one or the product of its earlier exchanges, and the other a co-reactant, etchant, by-product or radical that it may meet. Such reactions run where doses overlap, and are only analogues of those on a surface. The reaction was listed by rule, so the same pair may react faster in another way, and its molecules may never have been made. Each is taken as a monomer, though some, such as BH3 and many of Al's, dimerise. Formulas show which atoms are joined, and no multiple bonds.", "method": {"program": "PySCF 2.15.1, in Gaussian basis sets with density fitting. Elements beyond Kr have scalar-relativistic core potentials, and lighter ones no relativity.", "search": "The learned potential OrbMol-v2 searched each molecule's shapes, conformers and spins. It sought the path from random guesses with the bonds half made, and by drawing the free molecules together, and followed each saddle down on both sides. Isomers of one complex are taken to interconvert freely.", "structures": "The lowest few forms of each molecule and the lowest path's saddles were relaxed in ωB97X-D3(BJ), in def2-TZVP with def2-SVP on C and H. So were that path's intermediates, and the reactants' complex and the deepest one where the potential binds them by over 34 kJ/mol, in one whole spin. That functional also gave the harmonic vibrations (by finite differences), the dipoles, the Mayer bond orders and the Hirshfeld charges, whose free atoms are spherical, spin-restricted Hartree–Fock ones.", "energies": "Single points on those structures in def2-TZVPD, with no counterpoise correction. ωB97M-V is the main method, and each molecule has the spin that is lowest in it. Open shells are unrestricted, and so is a singlet saddle, pair's complex or molecule with a partly filled d shell, where ωB97X-D3(BJ) finds that lower. Those states were tested for stability only in that functional, from which the others start. The d⁰ molecules of Cr, Ru and Os were tested too, unless a doubt says otherwise, but are taken as open shells only where all four functionals prefer that by 8 kJ/mol or more, since exact exchange favours it. Other singlet molecules are restricted and untested. r²SCAN has no exact exchange, and usually puts barriers too low. Spin–orbit coupling is left out, but for the levels of free O, OH and halogen atoms, which are from separate first-order PBE0 runs in our DFT code.", "thermal_terms": "Ideal gases at 1 bar, of rigid rotors with unscaled harmonic vibrations, each in one conformer. The entropy of modes under about 100 cm⁻¹ is damped by Grimme's formula. All the methods share these terms.", "rates": "Transition-state theory from the free reactants over each saddle, with Eckart's tunnelling. That is in series with their meeting, as hard spheres 5 Å across, and with the products' parting, by detailed balance with such a meeting (or for a single product, with its falling apart at kT/h). They're forward rates, in the limit of high pressure, with any complex in a steady state. An error of 10 kJ/mol changes one eightfold at 300 °C. The shared entropies' error can be tenfold too, and isn't in the spread."}, "known_errors": ["Against measurements on small molecules, ωB97M-V missed three of our five marks. Its reaction enthalpies are off by 7 kJ/mol on average (8%) in 27 cases with no transition metal, which passed, and by 20 (24%) in 14 with one, which missed. Its 16 rates of abstraction are off threefold on average, which passed. Its 12 other rates are off twentyfold, and their changes between like cases by 106%, which missed. The worst are its only two of transition metals: Ti(NMe2)4 with NH3 is ten million times too slow, for no known reason, and Fe(CO)4 with H2, which changes spin, 20,000 times too fast. Its 20 activation energies are off by 7 kJ/mol (42%), which missed. In that order CCSD(T), which lacks that Ti case, is off by 6%, 16%, elevenfold, eightfold and 21%. Four more cases have no calculated rate. Nearly all the rates are of silanes and germanes, and none is of Mo, W, Ru, Rh or Ir, nor of an exchange between centres, a silylation, an addition to an oxo or a transfer of O.", "In 47 random cases with a rate, most of them small, a separate search from other random starts gave one over ten times higher in 1 (2%), by 300,000 times, and over ten times lower in 2.", "DFT refines only the potential's lowest saddle for a stage, unless that fails. "], "molecules": {"Ru(PhEt)(chd)": {"spin": "singlet", "reacting_bonds": ["C–H 1.11 Å, order 0.94"], "charges_e": ["Ru +0.32", "C -0.08"], "dipole_D": 2.2, "symmetry_number": 1}, "F": {"spin": "doublet", "dipole_D": 0.0, "symmetry_number": 1}, "Ru(cyclo[CH2CHCHCHCHCH])(PhEt)": {"spin": "doublet", "charges_e": ["Ru +0.29"], "dipole_D": 1.74, "symmetry_number": 1}, "HF": {"spin": "singlet", "reacting_bonds": ["F–H 0.93 Å, order 0.97"], "charges_e": ["F -0.22"], "dipole_D": 1.9, "symmetry_number": 1}}, "reaction_enthalpy_at_298_K_kJ_mol": {"ωB97M-V": -205.8, "PW6B95-D3(BJ)": -210.9, "PBE0-D3(BJ)": -200.5, "r²SCAN-D4": -210.9, "range": "10.4 kJ/mol, 5% of their mean size", "signs": "agree"}, "of_which_zero_point_kJ_mol": -12.5, "reaction_entropy_at_298_K_J_mol_K": 27.8, "ωB97M-V_reaction_free_energy_at_1_bar_kJ_mol": {"100 °C": -216.2, "200 °C": -219.1, "300 °C": -222.1, "400 °C": -225.1}, "paths": [{"whole_spin": "doublet", "tries": 224, "path": "The lowest found. A lower one may exist.", "stages": [{"saddle_between": "the reactants' complex and the products' complex, by descents on the potential, whose saddle is like this one", "imaginary_mode_cm-1": "413i", "enthalpy_over_the_free_reactants_at_298_K_kJ_mol": {"ωB97M-V": -171.9, "PW6B95-D3(BJ)": -175.1, "PBE0-D3(BJ)": -169.4, "r²SCAN-D4": -188.7, "range": "19.3 kJ/mol, 11% of their mean size", "signs": "agree"}, "of_which_zero_point_kJ_mol": -7.3, "entropy_at_298_K_J_mol_K": -129.5, "parting": ["C–H 1.22 Å, order 0.66"], "forming": ["F–H 1.42 Å, order 0.26"], "charge_on_the_first_reactants_atoms_e": 0.48, "spin_on_them": 0.97, "structure_Å": "Ru 0.00 0.00 0.00; C 0.70 -3.55 -2.97; H 1.72 -3.32 -3.33; H -0.02 -3.17 -3.72; H 0.59 -4.64 -2.94; C 0.42 -2.94 -1.60; H -0.61 -3.16 -1.28; H 1.12 -3.34 -0.85; C 0.54 -1.43 -1.62; C 1.73 -0.77 -1.20; H 2.57 -1.37 -0.83; C 1.81 0.64 -1.18; H 2.71 1.14 -0.80; C 0.68 1.41 -1.55; H 0.71 2.50 -1.47; C -0.50 0.76 -2.02; H -1.38 1.35 -2.28; C -0.55 -0.65 -2.09; H -1.50 -1.17 -2.29; C 0.47 -0.27 2.10; H 1.50 -0.43 2.42; C -0.03 1.05 1.85; H 0.62 1.92 1.99; C -1.33 1.13 1.27; H -1.67 2.12 0.96; C -2.38 0.12 1.70; H -2.68 0.32 2.74; H -3.28 0.24 1.07; C -1.81 -1.28 1.50; H -2.34 -2.07 2.07; H -2.07 -1.68 0.38; C -0.35 -1.36 1.72; H 0.10 -2.36 1.73; F -2.47 -2.21 -0.88"}], "lowest_complexes_found": [{"what": "the reactants' complex", "enthalpy_over_the_free_reactants_at_298_K_kJ_mol": {"ωB97M-V": -242.0, "PW6B95-D3(BJ)": -241.0, "PBE0-D3(BJ)": -232.7, "r²SCAN-D4": -258.7, "range": "26.0 kJ/mol, 11% of their mean size", "signs": "agree"}, "entropy_at_298_K_J_mol_K": -96.3, "parting": ["C–H 1.10 Å, order 0.94"], "forming": ["F–H 3.55 Å, order 0.00"], "other_bonds_between_the_two": ["Ru–F 1.95 Å, order 0.59"], "charge_on_the_first_reactants_atoms_e": 0.38, "spin_on_them": 0.94}, {"what": "the products' complex", "enthalpy_over_the_free_reactants_at_298_K_kJ_mol": {"ωB97M-V": -237.8, "PW6B95-D3(BJ)": -243.4, "PBE0-D3(BJ)": -232.5, "r²SCAN-D4": -244.1, "range": "11.6 kJ/mol, 5% of their mean size", "signs": "agree"}, "entropy_at_298_K_J_mol_K": -95.8, "parting": ["C–H 2.23 Å, order 0.05"], "forming": ["F–H 0.94 Å, order 0.89"], "charge_on_the_first_reactants_atoms_e": 0.23, "spin_on_them": 1.0}]}], "rates": {"°C": [100, 200, 300, 400], "log10_rate_constant_cm3_per_molecule_and_s": {"ωB97M-V": [-9.3, -9.2, -9.2, -9.2], "PW6B95-D3(BJ)": [-9.3, -9.2, -9.2, -9.2], "PBE0-D3(BJ)": [-9.3, -9.2, -9.2, -9.2], "r²SCAN-D4": [-9.3, -9.2, -9.2, -9.2], "range": [0.0, 0.0, 0.0, 0.0]}, "ωB97M-V_log10_chance_per_collision": [0.0, 0.0, 0.0, 0.0], "ωB97M-V_limited_at_300_°C_by": "the reactants' meeting, so this is only a ceiling, and the need to line up can make the real rate far lower", "ωB97M-V_tunnelling_factor_at_the_highest_saddle": [1.0, 1.0, 1.0, 1.0]}, "doubts": ["Some of these results are doubtful; see the notes after them."], "notes_on_the_results": {"doubts": ["Its highest saddle lies below the free reactants in electronic energy, where transition-state theory overstates the rate. No barrier was sought on the way into the complex before it."]}, "run_times": ["search over shapes, conformers and spins, with the learned potential OrbMol-v2, 2 runs (32 to 33 atoms): 222 to 227 s each on 16 vCPUs (AMD EPYC).", "ωB97X-D3(BJ) relaxations and vibrations, and single points in four functionals, in PySCF, 2 runs (32 to 33 atoms): 4,570 to 13,880 s each on 16 vCPUs (AMD EPYC, Intel Xeon).", "ωB97X-D3(BJ) relaxations and vibrations, and single points in four functionals, in PySCF, 2 runs (1 to 2 atoms): 7 to 10 s each on 4 vCPUs (AMD EPYC, Intel Xeon).", "search over shapes, conformers and spins, with the learned potential OrbMol-v2 (2 atoms): 12 s on 4 vCPUs (AMD EPYC).", "search for a reaction's path, with the learned potential OrbMol-v2, 2 runs (34 atoms): 1,819 to 2,205 s each on 16 vCPUs (AMD EPYC).", "ωB97X-D3(BJ) saddle search and vibrations, and single points in four functionals, in PySCF (34 atoms): 9,915 s on 16 vCPUs (AMD EPYC).", "ωB97X-D3(BJ) relaxation of a complex, its vibrations, and single points in four functionals, in PySCF, 2 runs (34 atoms): 14,048 to 14,627 s each on 16 vCPUs (AMD EPYC)."]}